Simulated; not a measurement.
{"series": "added HX (6.1 per nm², or 1 for each (1×1) cell of the unreconstructed face), on GaN(10-10), with one NH₂ on each top Ga and one H on each top N", "what_changes": "the halogen X", "about": "These values are gathered from the members' own records, and the series may have further members that aren't given here. A pair of members is compared in the methods that have both. The methods disagree on it if two put it in opposite orders, each by more than any stated margin, and it's otherwise too close to tell if one is within that margin. Signs are counted likewise. A percentage is null where the mean size is within the margin. Agreement between methods doesn't show that they're right.", "quantities": [{"quantity": "the mean energy of HX(g) → HX(surface, split or whole), in eV", "methods_and_checks": ["r²SCAN+rVV10, on the lowest structures that a search on learned potentials and DFT's relaxations found. A mean or a change counts from the starting surface. RPBE, rev-vdW-DF2 and HSE06 are single points on the r²SCAN+rVV10 structures and lattice, and of those only rev-vdW-DF2 has dispersion. The cell keeps the untreated lattice, so a modified layer can be strained. Energies have no zero-point, thermal or spin–orbit terms, and none is a barrier. These values haven't been checked against measurements."], "members": [{"member": "F", "note": "The added atoms lie on the surface, and break none of its back bonds. Still whole: 0 of the 6 HF. Formed, and still on the surface: 6 NH₃ (3 bonded to an atom of the surface).", "r²SCAN+rVV10": -1.42, "RPBE": -0.99, "rev-vdW-DF2": -1.3, "HSE06": -1.19}, {"member": "Cl", "note": "The added atoms lie on the surface, and break none of its back bonds. Still whole: 0 of the 6 HCl. Formed, and still on the surface: 4 NH₃ (3 bonded to an atom of the surface) and 1 NH₄⁺.", "r²SCAN+rVV10": -1.53, "RPBE": -0.9, "rev-vdW-DF2": -1.4, "HSE06": -1.25}], "agreement": {"margin": 0.03, "all methods": {"on_each_member's_sign": {"agree": 2, "disagree": 0}, "on_each_pair's_order": {"agree": 0, "disagree": 1}}, "RPBE against r²SCAN+rVV10": {"on_each_member's_sign": {"agree": 2, "disagree": 0}, "on_each_pair's_order": {"agree": 0, "disagree": 1}, "mean_difference": 0.53, "mean_absolute_difference_as_percent_of_the_mean_size": 35.9, "mean_absolute_difference_in_changes_between_members_as_percent_of_their_mean_size": 181.8}, "rev-vdW-DF2 against r²SCAN+rVV10": {"on_each_member's_sign": {"agree": 2, "disagree": 0}, "on_each_pair's_order": {"agree": 1, "disagree": 0}, "mean_difference": 0.125, "mean_absolute_difference_as_percent_of_the_mean_size": 8.5, "mean_absolute_difference_in_changes_between_members_as_percent_of_their_mean_size": 9.1}, "HSE06 against r²SCAN+rVV10": {"on_each_member's_sign": {"agree": 2, "disagree": 0}, "on_each_pair's_order": {"agree": 1, "disagree": 0}, "mean_difference": 0.255, "mean_absolute_difference_as_percent_of_the_mean_size": 17.3, "mean_absolute_difference_in_changes_between_members_as_percent_of_their_mean_size": 45.5}}}, {"quantity": "the rise of the vacuum level over the slab's inside, in eV", "methods_and_checks": ["r²SCAN+rVV10, on the lowest structures that a search on learned potentials and DFT's relaxations found. A mean or a change counts from the starting surface. RPBE, rev-vdW-DF2 and HSE06 are single points on the r²SCAN+rVV10 structures and lattice, and of those only rev-vdW-DF2 has dispersion. The cell keeps the untreated lattice, so a modified layer can be strained. Energies have no zero-point, thermal or spin–orbit terms, and none is a barrier. These values haven't been checked against measurements."], "members": [{"member": "F", "r²SCAN+rVV10": 0.26, "RPBE": 0.26, "rev-vdW-DF2": 0.26, "HSE06": 0.3}, {"member": "Cl", "r²SCAN+rVV10": 1.14, "RPBE": 1.11, "rev-vdW-DF2": 1.08, "HSE06": 1.2}], "agreement": {"margin": 0.03, "all methods": {"on_each_member's_sign": {"agree": 2, "disagree": 0}, "on_each_pair's_order": {"agree": 1, "disagree": 0}}, "RPBE against r²SCAN+rVV10": {"on_each_member's_sign": {"agree": 2, "disagree": 0}, "on_each_pair's_order": {"agree": 1, "disagree": 0}, "mean_difference": -0.015, "mean_absolute_difference_as_percent_of_the_mean_size": 2.1, "mean_absolute_difference_in_changes_between_members_as_percent_of_their_mean_size": 3.4}, "rev-vdW-DF2 against r²SCAN+rVV10": {"on_each_member's_sign": {"agree": 2, "disagree": 0}, "on_each_pair's_order": {"agree": 1, "disagree": 0}, "mean_difference": -0.03, "mean_absolute_difference_as_percent_of_the_mean_size": 4.3, "mean_absolute_difference_in_changes_between_members_as_percent_of_their_mean_size": 6.8}, "HSE06 against r²SCAN+rVV10": {"on_each_member's_sign": {"agree": 2, "disagree": 0}, "on_each_pair's_order": {"agree": 1, "disagree": 0}, "mean_difference": 0.05, "mean_absolute_difference_as_percent_of_the_mean_size": 7.1, "mean_absolute_difference_in_changes_between_members_as_percent_of_their_mean_size": 2.3}}}, {"quantity": "the energy to take off GaX₃(g), in eV", "methods_and_checks": ["r²SCAN+rVV10. Each value is one local removal from the lowest structure that a search found, with ligands from within 5 Å. What stays behind was only relaxed, so a value is an upper bound, and can jump by several eV between members with the atom that was within reach and how well its hole heals. All the methods share those structures, so their agreement doesn't make such a jump a trend in etching. None has been checked against a measurement. RPBE, rev-vdW-DF2 and HSE06 are single points on the r²SCAN+rVV10 structures and lattice, and of those only rev-vdW-DF2 has dispersion. The cell keeps the untreated lattice, so a modified layer can be strained. Energies have no zero-point, thermal or spin–orbit terms, and none is a barrier."], "members": [{"member": "F", "note": "Bonds cut: 4 Ga–N and 2 Ga–F. It had none of its 3 ligands, and took 3 from other atoms.", "r²SCAN+rVV10": 4.88, "RPBE": 2.81, "rev-vdW-DF2": 4.45, "HSE06": 4.05}, {"member": "Cl", "note": "Bonds cut: 4 Ga–N and 1 Ga–Cl. It had none of its 3 ligands, and took 3 from other atoms.", "r²SCAN+rVV10": 3.93, "RPBE": 0.96, "rev-vdW-DF2": 3.44, "HSE06": 2.6}], "agreement": {"margin": 0.03, "all methods": {"on_each_member's_sign": {"agree": 2, "disagree": 0}, "on_each_pair's_order": {"agree": 1, "disagree": 0}}, "RPBE against r²SCAN+rVV10": {"on_each_member's_sign": {"agree": 2, "disagree": 0}, "on_each_pair's_order": {"agree": 1, "disagree": 0}, "mean_difference": -2.52, "mean_absolute_difference_as_percent_of_the_mean_size": 57.2, "mean_absolute_difference_in_changes_between_members_as_percent_of_their_mean_size": 94.7}, "rev-vdW-DF2 against r²SCAN+rVV10": {"on_each_member's_sign": {"agree": 2, "disagree": 0}, "on_each_pair's_order": {"agree": 1, "disagree": 0}, "mean_difference": -0.46, "mean_absolute_difference_as_percent_of_the_mean_size": 10.4, "mean_absolute_difference_in_changes_between_members_as_percent_of_their_mean_size": 6.3}, "HSE06 against r²SCAN+rVV10": {"on_each_member's_sign": {"agree": 2, "disagree": 0}, "on_each_pair's_order": {"agree": 1, "disagree": 0}, "mean_difference": -1.08, "mean_absolute_difference_as_percent_of_the_mean_size": 24.5, "mean_absolute_difference_in_changes_between_members_as_percent_of_their_mean_size": 52.6}}}, {"quantity": "the energy to take off NH₃(g), in eV", "methods_and_checks": ["r²SCAN+rVV10. Each value is one local removal from the lowest structure that a search found, with ligands from within 5 Å. What stays behind was only relaxed, so a value is an upper bound, and can jump by several eV between members with the atom that was within reach and how well its hole heals. All the methods share those structures, so their agreement doesn't make such a jump a trend in etching. None has been checked against a measurement. RPBE, rev-vdW-DF2 and HSE06 are single points on the r²SCAN+rVV10 structures and lattice, and of those only rev-vdW-DF2 has dispersion. The cell keeps the untreated lattice, so a modified layer can be strained. Energies have no zero-point, thermal or spin–orbit terms, and none is a barrier."], "members": [{"member": "F", "note": "Bonds cut: none. It had 3 of its 3 ligands already.", "r²SCAN+rVV10": 0.58, "RPBE": 0.17, "rev-vdW-DF2": 0.53, "HSE06": 0.41}, {"member": "Cl", "note": "Bonds cut: 1 Ga–N and 1 N–H. It had 2 of its 3 ligands, and took 1 from other atoms.", "r²SCAN+rVV10": 0.71, "RPBE": -0.05, "rev-vdW-DF2": 0.64, "HSE06": 0.41}], "agreement": {"margin": 0.03, "all methods": {"on_each_member's_sign": {"agree": 1, "disagree": 1}, "on_each_pair's_order": {"agree": 0, "disagree": 1}}, "RPBE against r²SCAN+rVV10": {"on_each_member's_sign": {"agree": 1, "disagree": 1}, "on_each_pair's_order": {"agree": 0, "disagree": 1}, "mean_difference": -0.585, "mean_absolute_difference_as_percent_of_the_mean_size": 90.7, "mean_absolute_difference_in_changes_between_members_as_percent_of_their_mean_size": 269.2}, "rev-vdW-DF2 against r²SCAN+rVV10": {"on_each_member's_sign": {"agree": 2, "disagree": 0}, "on_each_pair's_order": {"agree": 1, "disagree": 0}, "mean_difference": -0.06, "mean_absolute_difference_as_percent_of_the_mean_size": 9.3, "mean_absolute_difference_in_changes_between_members_as_percent_of_their_mean_size": 15.4}, "HSE06 against r²SCAN+rVV10": {"on_each_member's_sign": {"agree": 2, "disagree": 0}, "on_each_pair's_order": {"agree": 0, "disagree": 0, "too_close_to_tell": 1}, "mean_difference": -0.235, "mean_absolute_difference_as_percent_of_the_mean_size": 36.4, "mean_absolute_difference_in_changes_between_members_as_percent_of_their_mean_size": 100.0}}}]}